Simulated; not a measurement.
{"material": "P6₃/mmc BN(0001) on F-43m CdSe(110)", "family": "junctions of semiconductors and insulators", "design": {"substrate": "CdSe F-43m", "film": "BN", "fit": 1}, "method": "One abrupt interface between two stoichiometric slabs in vacuum, at 0 K, with the film strained to the substrate. Each crystal was relaxed beforehand in r²SCAN+rVV10 in VASP. The learned potential PET-MAD ranked its faces and endings, and with D3 chose the arrangement, and but for a ferromagnet set the film's thinning and inner displacements and each slab's far face, which DFT holds as they are. r²SCAN+rVV10 in our DFT code (PAW, 480 eV, dipole correction) relaxed up to 6 Å on each side of the interface, and the same atoms of each slab alone, for up to three pairs of endings. The values are those of the pair with the highest work of separation less what its two cuts cost in the potential. Band edges are those of the unstrained bulk crystals in HSE06, plus any spin–orbit shift from r²SCAN in VASP, lined up by the atoms' potentials in each slab's middle, and followed to the interface along any field there.", "check_against_measurements": {"summary": "The valence offsets were compared with published measurements on 103 pairs, whatever face was measured, and the conduction offsets on 40, many of them derived from measured gaps. They were 0.91 and 0.93 eV off (root mean square). Half of the valence offsets were within 0.38 eV, but 19 missed by over 1 eV, and the worst by 3.9 eV. Sorted afterwards, those with a face that is said to be made neutral by a partly filled plane, or with a warning of a field, did no better than predicting no change, and those with a gap of over 6 eV were about 1.2 eV off. The work and the dipole are unchecked. About a fifth of the library was added after this comparison: most of its magnets, ordered alloys and semimetals, every crystal of over 24 atoms, and those with Pr, Nd or a noble gas.", "properties": {"valence offset": {"bar": "missed, with a mean error in a change of 0.92 eV, against a bar of 0.35 and 1.76 for predicting no change", "least_change_taken_as_resolved": "0.95 eV"}, "conduction offset": {"bar": "missed, with a mean error in a change of 0.70 eV, against a bar of 0.35 and 1.42 for predicting no change", "least_change_taken_as_resolved": "0.95 eV"}}}, "known_limit": "Our DFT code often warns that a k-mesh, which is shifted off Γ, lacks the crystal's symmetry. For 107 bulk crystals with that warning, the HSE06 gaps were within 0.1 eV of VASP's. Its effect on the slabs is untested.", "warnings": ["Nothing tests whether the two crystals would react, or whether this interface could be grown. Other faces, endings or oxygen contents can give very different values."], "substrate": {"formula": "CdSe", "space_group": "F-43m", "lattice_lengths_A": [6.111, 6.111, 6.111], "face": "(110)", "cells_in_the_ending": 1, "outer_planes_before_relaxing": "CdSe, CdSe at 2.2 Å", "hse06_gap_eV": 1.39, "spin_orbit_coupling_included": true, "bare_ionisation_energy_eV": 6.18, "bare_electron_affinity_eV": 4.79}, "film": {"formula": "BN", "space_group": "P6_3/mmc", "lattice_lengths_A": [2.502, 2.502, 6.471], "face": "(0001)", "cells_in_the_ending": 1, "outer_planes_before_relaxing": "BN, BN at 3.2 Å", "hse06_gap_eV": 5.52, "spin_orbit_coupling_included": false, "bare_ionisation_energy_eV": 6.48, "bare_electron_affinity_eV": 0.96}, "fit": "10 cells of BN(0001) on 2 of CdSe(110), with [1-100] along [1-10], in 52.8 Å² and 164 atoms; the film is strained by −0.3% and −2.3% in the plane and −0.6% along its normal", "values": {"valence_offset_eV": -0.51, "conduction_offset_eV": 3.61, "work_of_separation_J_per_m2": 0.23, "shortest_distance_across_A": 3.41, "interface_dipole_eV": -0.22, "alignment": "straddling (type I), with the lower conduction edge in CdSe and the higher valence edge in CdSe"}, "standard_errors": {}, "definitions": {"valence_offset_eV": "The film's valence edge less the substrate's.", "conduction_offset_eV": "The film's conduction edge less the substrate's.", "work_of_separation_J_per_m2": "The energy to part the interface into two relaxed slabs, with the film still strained.", "shortest_distance_across_A": "The shortest distance between an atom of the substrate and one of the film.", "interface_dipole_eV": "How far joining raises the film's levels against the substrate's, from where a common vacuum level puts them."}, "search": ["the learned potential PET-MAD, with D3's dispersion, relaxed 32 placings, and has a work of separation of 0.27 J/m² for this one", "CdSe ends, before relaxing and in one cell of its face, in CdSe, CdSe at 2.2 Å", "BN ends, before relaxing and in one cell of its face, in BN, BN at 3.2 Å"], "other_endings": [], "bonding": "shortest distance across 3.41 Å (N–Se, the film's atom first); contacts within 1.17 times their covalent radii and 0.7 Å of both atoms' shortest: none", "structure": {"cell_A": [[4.321, 0.0, 0.0], [0.0, 12.222, 0.0], [0.0, 0.0, 56.0]], "symbols": "Cd Se Cd Se Cd Se Cd Se Cd Se Cd Se Cd Se Cd Se Cd Se Cd Se Cd Se Cd Se Cd Se Cd Se Cd Se Cd Se Cd Se Cd Se Cd Se Cd Se Cd Se Cd Se B N B N B N B N B N B N B N B N B N B N B N B N B N B N B N B N B N B N B N B N B N B N B N B N B N B N B N B N B N B N B N B N B N B N B N B N B N B N B N B N B N B N B N B N B N B N B N B N B N B N B N B N B N B N B N B N B N B N B N B N", "substrate_atoms": 44, "positions_from_the_learned_potential_A": [[0.0, 0.48, 7.89], [2.17, 1.69, 7.16], [2.17, 3.07, 9.38], [0.0, 4.6, 9.55], [0.01, 0.04, 11.71], [2.16, 1.57, 11.62], [2.16, 3.06, 13.81], [0.0, 4.58, 13.81], [0.0, 0.0, 15.97], [2.16, 1.53, 15.97], [2.16, 3.06, 18.13], [0.0, 4.58, 18.13], [0.0, 0.0, 20.3], [2.16, 1.53, 20.3], [2.16, 3.06, 22.46], [0.0, 4.58, 22.46], [4.32, 0.03, 24.56], [2.15, 1.56, 24.65], [2.15, 3.07, 26.86], [4.31, 4.6, 26.7], [4.31, 0.48, 28.38], [2.15, 1.7, 29.09], [0.0, 6.59, 7.89], [2.17, 7.8, 7.16], [2.17, 9.18, 9.38], [0.0, 10.71, 9.55], [0.01, 6.15, 11.71], [2.16, 7.68, 11.62], [2.16, 9.17, 13.81], [0.0, 10.69, 13.81], [0.0, 6.11, 15.97], [2.16, 7.64, 15.97], [2.16, 9.17, 18.13], [0.0, 10.69, 18.13], [0.0, 6.11, 20.3], [2.16, 7.64, 20.3], [2.16, 9.17, 22.46], [0.0, 10.69, 22.46], [0.0, 6.16, 24.55], [2.16, 7.69, 24.66], [2.14, 9.18, 26.89], [4.3, 10.71, 26.74], [4.28, 6.58, 28.35], [2.12, 7.77, 29.09], [3.73, 3.93, 48.84], [3.0, 5.15, 48.84], [3.01, 5.14, 45.53], [3.74, 3.91, 45.53], [3.73, 3.93, 42.21], [3.0, 5.15, 42.21], [3.0, 5.15, 39.0], [3.73, 3.93, 39.0], [3.73, 3.93, 35.8], [3.01, 5.16, 35.81], [3.03, 5.13, 32.52], [3.75, 3.91, 32.52], [3.73, 6.37, 48.84], [3.0, 7.59, 48.84], [3.01, 7.58, 45.53], [3.74, 6.36, 45.53], [3.73, 6.37, 42.21], [3.0, 7.6, 42.21], [3.0, 7.6, 39.0], [3.73, 6.37, 39.0], [3.73, 6.38, 35.76], [3.01, 7.6, 35.7], [3.02, 7.58, 32.39], [3.75, 6.36, 32.49], [1.57, 5.15, 48.84], [0.84, 6.37, 48.84], [0.85, 6.36, 45.53], [1.58, 5.14, 45.53], [1.57, 5.15, 42.21], [0.84, 6.37, 42.21], [0.84, 6.37, 39.0], [1.57, 5.15, 39.0], [1.57, 5.16, 35.8], [0.85, 6.38, 35.77], [0.87, 6.36, 32.5], [1.59, 5.13, 32.54], [3.73, 8.81, 48.84], [3.0, 10.04, 48.84], [3.01, 10.03, 45.53], [3.74, 8.8, 45.53], [3.73, 8.82, 42.21], [3.0, 10.04, 42.21], [3.0, 10.04, 39.0], [3.73, 8.82, 39.0], [3.74, 8.82, 35.62], [3.01, 10.04, 35.56], [3.02, 10.02, 32.13], [3.75, 8.8, 32.25], [1.57, 7.59, 48.84], [0.84, 8.81, 48.84], [0.85, 8.8, 45.53], [1.58, 7.58, 45.53], [1.57, 7.6, 42.21], [0.84, 8.82, 42.21], [0.84, 8.82, 39.0], [1.57, 7.6, 39.0], [1.57, 7.6, 35.7], [0.85, 8.82, 35.62], [0.87, 8.8, 32.26], [1.59, 7.58, 32.44], [3.73, 11.26, 48.84], [3.0, 0.26, 48.84], [3.01, 0.25, 45.53], [3.74, 11.25, 45.53], [3.73, 11.26, 42.21], [3.0, 0.26, 42.21], [3.0, 0.26, 39.0], [3.73, 11.26, 39.0], [3.74, 11.27, 35.56], [3.01, 0.27, 35.6], [3.02, 0.25, 32.2], [3.75, 11.25, 32.07], [1.57, 10.04, 48.84], [0.84, 11.26, 48.84], [0.85, 11.25, 45.53], [1.58, 10.03, 45.53], [1.57, 10.04, 42.21], [0.84, 11.26, 42.21], [0.84, 11.26, 39.0], [1.57, 10.04, 39.0], [1.57, 10.04, 35.57], [0.85, 11.27, 35.55], [0.87, 11.24, 32.12], [1.59, 10.02, 32.12], [3.73, 1.48, 48.84], [3.0, 2.7, 48.84], [3.01, 2.69, 45.53], [3.74, 1.47, 45.53], [3.73, 1.49, 42.21], [3.0, 2.71, 42.21], [3.0, 2.71, 39.0], [3.73, 1.49, 39.0], [3.73, 1.49, 35.68], [3.01, 2.71, 35.76], [3.02, 2.68, 32.45], [3.75, 1.46, 32.34], [1.57, 0.26, 48.84], [0.84, 1.48, 48.84], [0.85, 1.47, 45.53], [1.58, 0.25, 45.53], [1.57, 0.26, 42.21], [0.84, 1.49, 42.21], [0.84, 1.49, 39.0], [1.57, 0.26, 39.0], [1.57, 0.27, 35.61], [0.85, 1.49, 35.68], [0.87, 1.47, 32.34], [1.59, 0.24, 32.21], [1.57, 2.7, 48.84], [0.84, 3.93, 48.84], [0.85, 3.91, 45.53], [1.58, 2.69, 45.53], [1.57, 2.71, 42.21], [0.84, 3.93, 42.21], [0.84, 3.93, 39.0], [1.57, 2.71, 39.0], [1.57, 2.71, 35.75], [0.85, 3.93, 35.8], [0.87, 3.91, 32.52], [1.59, 2.68, 32.48]], "relaxed_positions_A": [[0.0, 0.48, 7.89], [2.17, 1.69, 7.16], [2.17, 3.07, 9.38], [0.0, 4.6, 9.55], [0.01, 0.04, 11.71], [2.16, 1.57, 11.62], [2.16, 3.06, 13.81], [0.0, 4.58, 13.81], [0.0, 0.0, 15.97], [2.16, 1.53, 15.97], [2.16, 3.06, 18.13], [0.0, 4.58, 18.13], [0.0, 0.0, 20.3], [2.16, 1.53, 20.3], [2.16, 3.06, 22.46], [0.0, 4.58, 22.46], [4.31, 0.03, 24.58], [2.15, 1.56, 24.63], [2.15, 3.06, 26.85], [4.31, 4.59, 26.7], [4.3, 0.46, 28.44], [2.14, 1.71, 29.08], [0.0, 6.59, 7.89], [2.17, 7.8, 7.16], [2.17, 9.18, 9.38], [0.0, 10.71, 9.55], [0.01, 6.15, 11.71], [2.16, 7.68, 11.62], [2.16, 9.17, 13.81], [0.0, 10.69, 13.81], [0.0, 6.11, 15.97], [2.16, 7.64, 15.97], [2.16, 9.17, 18.13], [0.0, 10.69, 18.13], [0.0, 6.11, 20.3], [2.16, 7.64, 20.3], [2.16, 9.17, 22.46], [0.0, 10.69, 22.46], [-0.0, 6.16, 24.56], [2.16, 7.69, 24.65], [2.15, 9.18, 26.88], [4.31, 10.71, 26.75], [4.29, 6.56, 28.39], [2.13, 7.78, 29.08], [3.74, 3.93, 48.8], [3.02, 5.15, 48.8], [3.03, 5.14, 45.48], [3.75, 3.92, 45.48], [3.75, 3.93, 42.17], [3.02, 5.15, 42.17], [3.02, 5.15, 38.95], [3.75, 3.93, 38.95], [3.73, 3.93, 35.78], [3.0, 5.15, 35.79], [3.03, 5.14, 32.54], [3.75, 3.91, 32.54], [3.74, 6.37, 48.8], [3.02, 7.59, 48.8], [3.03, 7.58, 45.48], [3.75, 6.36, 45.48], [3.75, 6.38, 42.17], [3.02, 7.6, 42.17], [3.02, 7.6, 38.95], [3.75, 6.38, 38.95], [3.73, 6.38, 35.75], [3.0, 7.6, 35.69], [3.03, 7.59, 32.41], [3.76, 6.36, 32.5], [1.58, 5.15, 48.8], [0.86, 6.37, 48.8], [0.87, 6.36, 45.48], [1.59, 5.14, 45.48], [1.59, 5.15, 42.17], [0.86, 6.38, 42.17], [0.86, 6.38, 38.95], [1.59, 5.15, 38.95], [1.57, 5.15, 35.79], [0.84, 6.38, 35.76], [0.87, 6.36, 32.51], [1.59, 5.14, 32.55], [3.74, 8.82, 48.8], [3.02, 10.04, 48.8], [3.03, 10.03, 45.48], [3.75, 8.81, 45.48], [3.75, 8.82, 42.17], [3.02, 10.04, 42.17], [3.02, 10.04, 38.95], [3.75, 8.82, 38.95], [3.73, 8.82, 35.61], [3.0, 10.04, 35.55], [3.03, 10.02, 32.14], [3.76, 8.8, 32.26], [1.58, 7.59, 48.8], [0.86, 8.82, 48.8], [0.87, 8.81, 45.48], [1.59, 7.58, 45.48], [1.59, 7.6, 42.17], [0.86, 8.82, 42.17], [0.86, 8.82, 38.95], [1.59, 7.6, 38.95], [1.57, 7.6, 35.69], [0.84, 8.82, 35.61], [0.87, 8.8, 32.27], [1.59, 7.59, 32.45], [3.74, 11.26, 48.8], [3.02, 0.26, 48.8], [3.03, 0.25, 45.48], [3.75, 11.25, 45.48], [3.75, 11.27, 42.17], [3.02, 0.27, 42.17], [3.02, 0.27, 38.95], [3.75, 11.27, 38.95], [3.73, 11.27, 35.55], [3.0, 0.27, 35.59], [3.03, 0.25, 32.22], [3.76, 11.25, 32.08], [1.58, 10.04, 48.8], [0.86, 11.26, 48.8], [0.87, 11.25, 45.48], [1.59, 10.03, 45.48], [1.59, 10.04, 42.17], [0.86, 11.27, 42.17], [0.86, 11.27, 38.95], [1.59, 10.04, 38.95], [1.57, 10.04, 35.56], [0.84, 11.26, 35.54], [0.87, 11.25, 32.13], [1.6, 10.02, 32.13], [3.74, 1.48, 48.8], [3.02, 2.71, 48.8], [3.03, 2.69, 45.48], [3.75, 1.47, 45.48], [3.75, 1.49, 42.17], [3.02, 2.71, 42.17], [3.02, 2.71, 38.95], [3.75, 1.49, 38.95], [3.73, 1.49, 35.67], [3.0, 2.71, 35.74], [3.03, 2.68, 32.47], [3.76, 1.46, 32.36], [1.58, 0.26, 48.8], [0.86, 1.48, 48.8], [0.87, 1.47, 45.48], [1.59, 0.25, 45.48], [1.59, 0.27, 42.17], [0.86, 1.49, 42.17], [0.86, 1.49, 38.95], [1.59, 0.27, 38.95], [1.57, 0.27, 35.6], [0.84, 1.49, 35.67], [0.87, 1.47, 32.36], [1.6, 0.25, 32.22], [1.58, 2.71, 48.8], [0.86, 3.93, 48.8], [0.87, 3.92, 45.48], [1.59, 2.69, 45.48], [1.59, 2.71, 42.17], [0.86, 3.93, 42.17], [0.86, 3.93, 38.95], [1.59, 2.71, 38.95], [1.57, 2.71, 35.74], [0.84, 3.93, 35.79], [0.87, 3.91, 32.54], [1.6, 2.68, 32.5]], "largest_force_eV_per_A": 0.051}, "run_times": ["structure search with the learned potential PET-MAD and D3 (164 atoms): 622 s on 16 vCPUs (AMD EPYC).", "r²SCAN+rVV10 potentials and edges of a bulk crystal in our DFT code, 2 runs (2 to 4 atoms): 3 to 6 s each on 16 vCPUs (AMD EPYC, Intel Xeon).", "HSE06 band edges of a bulk crystal in our DFT code, 2 runs (2 to 4 atoms): 4 to 11 s each on 16 vCPUs (AMD EPYC, Intel Xeon).", "r²SCAN+rVV10 relaxation of a slab in our DFT code, 3 runs (44 to 164 atoms): 46 to 526 s each on 16 vCPUs (AMD EPYC, Intel Xeon).", "r²SCAN+rVV10 single point of a slab in our DFT code, 3 runs (44 to 164 atoms): 64 to 362 s each on 16 vCPUs (AMD EPYC, Intel Xeon)."]}